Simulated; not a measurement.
{"formula": "ZrSn3F10", "space_group": "Cmcm", "property": "effective masses", "method": {"name": "r²SCAN without spin–orbit coupling or phonons, as the bare bands' conductivity masses, averaged over each edge's carriers at 300 K", "program": "The DFT code and BoltzTraP2 26.3.1", "known_error": "We have no test on bands as narrow as its holes', whose masses depend strongly on the functional, and whose real carriers often hop as small polarons, while in our tests the electrons' masses of 12 semiconductors were 8% off HSE06's."}, "notes": ["A carrier's mass is the harmonic mean over directions.", "The distance to the next band is the least at one k-point, among the states within 0.1 eV of the edge.", "Spin–orbit coupling on its heavy atoms can change the masses markedly.", "Values are capped at 50 mₑ. A heavier mass is only rough, and the interpolation's noise can make it far too light.", "Coordinates of k are in the reciprocal axes of the conventional cell.", "The remaining notes are on the crystal's structure and ground state.", "The gap of a halide in r²SCAN is typically 25 to 35% too narrow, by our tests."], "values": {"electron_mass_mₑ": 1.7, "electron_masses_by_direction_mₑ": {"along c": 1.1, "along a": 1.6, "along b": 3.7}, "electron_density_of_states_mass_mₑ": 2.6, "effective_density_of_conduction_states_at_300_K_per_cm3": 1e+20, "conduction_bottom_at": "near k = (0, 0.33, 0)", "distance_to_the_next_conduction_band_eV": 0.23, "hole_mass_mₑ": 9.9, "hole_masses_by_direction_mₑ": {"along c": 4.0, "along a": 20, "along b": "over 50"}, "hole_density_of_states_mass_mₑ": 10, "effective_density_of_valence_states_at_300_K_per_cm3": 7.9e+20, "valence_top_at": "zone-boundary point k = (0, 1, 0)", "distance_to_the_next_valence_band_eV": 0.03}, "structure": {"cell": {"a": 11.414, "b": 12.506, "c": 5.846}, "sites": [["Zr", "4c", 0, 0.1822, 0.25], ["Sn", "4c", 0, 0.6359, 0.25], ["Sn", "8g", 0.2173, 0.9127, 0.25], ["F", "8e", 0.3292, 0, 0], ["F", "8f", 0, 0.1008, 0.5426], ["F", "8g", 0.1582, 0.0861, 0.25], ["F", "16h", 0.109, 0.2804, 0.0284]], "relaxed_in": "r²SCAN", "starting_structure": "a guess, made by putting other elements into another crystal's structure, and relaxing or resizing it with learned potentials"}, "ground_state": {"method": "r²SCAN", "program": "dft", "energy_above_hull_meV_per_atom": 68, "magnetic_order": "none"}, "notes_on_the_results": {"notes": ["Holes, whose edge lies at the zone-boundary point k = (0, 1, 0): 4.03 mₑ along c, 20.5 along a and 140 along b, with a harmonic mean of 9.86. Their density-of-states mass, with all bands and valleys, is 10.0 mₑ. At the edge's own wavevector, the next band lies 0.42 eV lower. Among the states within 0.1 eV of the edge, that vertical distance falls to about 0.03 eV."]}, "run_times": {"this_property": ["r²SCAN single point with band energies, 5 runs (28 atoms, 24 k-points): from 10 s (bands at 33 k-points) to 49 s (bands at 320 k-points) on 16 vCPUs (AMD EPYC), summing to 2.7 min.", "r²SCAN single point with band energies (28 atoms, 24 k-points, bands at 2 k-points): 14 s on 4 vCPUs (AMD EPYC).", "BoltzTraP2, band interpolation and Boltzmann transport (28 atoms, 9 bands, 440 irreducible k-points): 3 s on 4 vCPUs (AMD EPYC).", "Together these used 44 vCPU-minutes."]}}